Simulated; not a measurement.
{"material": "P-6m2 WC(10-10) on P-3m1 La₂O₂Se(01-11)", "family": "metals on semiconductors and insulators", "design": {"substrate": "La2O2Se", "film": "WC", "fit": 1}, "method": "One abrupt interface between two stoichiometric slabs in vacuum, at 0 K, with the film strained to the substrate. Indices are on the axes of each space group's standard setting. Each crystal was relaxed beforehand in r²SCAN+rVV10 in VASP. The learned potential PET-MAD ranked its faces and endings, and with D3 chose the arrangement, and but for magnetic metals and some other magnets set the film's thinning and inner displacements and each slab's far face, which DFT holds as they are. r²SCAN+rVV10 in our DFT code (PAW, 480 eV, dipole correction) relaxed up to 6 Å on each side of the interface, and the same atoms of each slab alone, for up to three pairs of endings. The values are those of the pair with the highest work of separation less the cost of its two cuts, which is the potential's less what the bare slabs gain in DFT. Band edges are those of the unstrained bulk crystals in HSE06, plus any spin–orbit shift from r²SCAN in VASP, lined up by the atoms' potentials in each slab's middle, and followed to the interface along any field there.", "check_against_measurements": {"summary": "The barriers were compared with published measurements on 249 pairs, whatever face was measured and with a pair's two barriers related by its measured gap, and were 0.45 eV off for electrons and 0.53 for holes (root mean square), with the largest misses on wide gaps. Their differences between two substrates under one metal beat predicting none, though for electrons only narrowly without the gaps of over 5 eV, but those between two metals on one substrate didn't: they were 0.44 eV off against 0.38, though 70% of those measured at 0.2 eV or more had the right sign. The works were compared with those of 62 pairs, mostly from liquid drops on ceramics or glass and then raised by 28% (the median by which the solid metals' calculated surface energies exceed their liquids' measured surface tensions), and were 0.76 J/m² too high on average, most of all on nitrides, SiC and diamond, and their differences were worse than predicting none (1.04 against 0.54 J/m²). The dipole is unchecked. Where two metals' barriers were calculated to differ by 0.65 eV or more, the measured difference was typically a third of that, so a ranking of metals is the calculation's, and may not hold in real contacts. The 25 electron barriers that were calculated at 0.6 eV or less, with 1.5 eV or more for holes, were 0.5 eV too low on average. About a fifth of the library was added after this comparison: most of its magnets, ordered alloys and semimetals, every crystal of over 24 atoms, and those with Pr, Nd or a noble gas. Eleven electron barriers with those metals, seven of them Cr's, were then 0.77 eV off, or 0.43 without Cr on BN, which was 2.2 eV too low. Three more were stopped unfinished.", "properties": {"electron barrier": {"bar": "missed, with an error in a change of substrate of 0.63 eV, against a bar of 0.40 and 1.31 for predicting no change", "least_change_taken_as_resolved": "0.65 eV"}, "hole barrier": {"bar": "missed, with an error in a change of substrate of 0.80 eV, against a bar of 0.40 and 1.71 for predicting no change", "least_change_taken_as_resolved": "0.8 eV"}}, "failed": {"a barrier's change between two metals on one substrate": "an error of 0.44 eV, against a bar of 0.40 and 0.38 for predicting no change", "work of separation": "an error in a change of 1.04 J/m², against a bar of 0.45 and 0.54 for predicting no change"}}, "known_limit": "Against measurements of liquid metals on crystals with a gap, this method's works of separation did worse than predicting no change. They are those of ideal, clean faces, and can be many times the measured ones, above all on diamond, SiC and nitrides.", "warnings": ["Nothing tests how far the two crystals would react in time, or whether this interface could be grown. Other faces, endings or oxygen contents can give very different values."], "substrate": {"formula": "La2O2Se", "space_group": "P-3m1", "lattice_lengths_A": [4.074, 4.074, 7.153], "face": "(01-11)", "cells_in_the_ending": 1, "outer_planes_before_relaxing": "O, La₂Se at 0.9 Å, O at 1.8 Å", "on_the_relaxed_bare_face": "each element's outermost atom lies at a depth of 0.0 Å for O, 0.5 Å for Se and 0.5 Å for La", "hse06_gap_eV": 3.26, "r2scan_rvv10_gap_without_spin_orbit_coupling_eV": 2.71, "spin_orbit_coupling_included": true, "bare_ionisation_energy_eV": 5.08, "bare_electron_affinity_eV": 1.82}, "film": {"formula": "WC", "space_group": "P-6m2", "lattice_lengths_A": [2.905, 2.905, 2.833], "face": "(10-10)", "cells_in_the_ending": 1, "outer_planes_before_relaxing": "C, W at 0.8 Å, C at 2.5 Å", "on_the_relaxed_bare_face": "each element's outermost atom lies at a depth of 0.0 Å for C and 0.6 Å for W", "note": "The lattice lengths are the unstrained crystal's, and the bare levels the strained film's.", "bare_work_function_eV": 5.52}, "fit": "8 cells of WC(10-10) on 2 of La₂O₂Se(01-11), with [1-213] along [2-1-10], in 65.0 Å² and 140 atoms; the film is strained by +1.0% and −2.3% in the plane and +0.4% along its normal", "values": {"electron_barrier_eV": 1.73, "hole_barrier_eV": 1.53, "work_of_separation_J_per_m2": 1.16, "shortest_distance_across_A": 1.45, "interface_dipole_eV": 1.97}, "standard_errors": {}, "definitions": {"electron_barrier_eV": "The substrate's conduction edge less the Fermi level.", "hole_barrier_eV": "The Fermi level less the substrate's valence edge.", "work_of_separation_J_per_m2": "The energy to part the interface into two relaxed slabs, with the film still strained.", "shortest_distance_across_A": "The shortest distance between an atom of the substrate and one of the film.", "interface_dipole_eV": "How far joining raises the film's levels against the substrate's, from where a common vacuum level puts them."}, "search": ["the learned potential PET-MAD, with D3's dispersion, relaxed 32 placings, and has a work of separation of 0.90 J/m² for this one", "La₂O₂Se ends, before relaxing and in one cell of its face, in O, La₂Se at 0.9 Å, O at 1.8 Å", "WC ends, before relaxing and in one cell of its face, in C, W at 0.8 Å, C at 2.5 Å"], "other_endings": [], "bonding": "shortest distance across 1.45 Å (C–O, the film's atom first); contacts within 1.17 times their covalent radii and 0.7 Å of both atoms' shortest: C–O 1.5 per nm² at 1.45 Å, C–Se 1.5 per nm² at 2.03 Å, C–La 7.7 per nm² at 2.62–3.30 Å, W–La 3.1 per nm² at 3.32–3.36 Å", "structure": {"cell_A": [[4.074, 0.0, 0.0], [0.0, 15.951, 0.0], [0.0, 0.0, 43.2]], "symbols": "O La Se La O O La Se La O O La Se La O O La Se La O O La Se La O O La Se La O O La Se La O O La Se La O O La Se La O O La Se La O O La Se La O O La Se La O W C W C W C W C W C W C W C W C W C W C W C W C W C W C W C W C W C W C W C W C W C W C W C W C W C W C W C W C W C W C W C W C W C W C W C W C W C W C W C W C", "substrate_atoms": 60, "positions_from_the_learned_potential_A": [[4.07, 3.3, 6.64], [2.03, 2.24, 7.16], [2.03, 7.75, 7.12], [4.07, 5.4, 7.55], [2.04, 4.38, 8.32], [2.04, 1.72, 9.51], [4.07, 0.64, 10.26], [4.07, 6.25, 10.45], [2.04, 3.86, 10.62], [0.0, 2.79, 11.34], [4.07, 0.16, 12.67], [0.0, 7.05, 13.45], [2.04, 4.68, 13.59], [4.07, 2.31, 13.73], [2.04, 1.23, 14.51], [4.07, 6.58, 15.83], [2.04, 5.49, 16.61], [0.0, 3.12, 16.75], [2.04, 0.75, 16.9], [2.04, 7.64, 17.67], [2.04, 5.03, 18.98], [4.07, 3.95, 19.83], [2.04, 1.63, 19.96], [2.04, 7.21, 20.02], [0.0, 6.12, 20.8], [0.0, 3.58, 22.25], [2.04, 2.37, 23.13], [0.0, 0.15, 22.9], [4.07, 5.8, 23.18], [2.05, 4.68, 24.21], [2.03, 11.28, 6.64], [4.07, 10.21, 7.16], [4.07, 15.73, 7.12], [2.03, 13.38, 7.55], [4.07, 12.36, 8.32], [4.07, 9.69, 9.51], [2.03, 8.61, 10.26], [2.03, 14.23, 10.45], [4.07, 11.84, 10.62], [2.04, 10.76, 11.34], [2.04, 8.14, 12.67], [2.04, 15.03, 13.45], [0.0, 12.66, 13.59], [2.04, 10.29, 13.73], [0.0, 9.2, 14.51], [2.04, 14.55, 15.83], [0.0, 13.47, 16.61], [2.04, 11.1, 16.75], [4.07, 8.73, 16.9], [0.0, 15.62, 17.67], [0.0, 12.99, 18.95], [2.03, 11.91, 19.77], [0.0, 9.55, 19.88], [0.0, 15.15, 20.04], [2.04, 14.09, 20.74], [2.04, 11.36, 22.05], [4.07, 10.49, 22.93], [2.04, 8.01, 22.9], [2.04, 13.68, 23.18], [0.0, 12.71, 23.3], [2.05, 10.64, 36.56], [0.01, 10.64, 35.82], [3.06, 9.64, 34.12], [3.06, 11.63, 33.25], [2.05, 10.64, 31.58], [0.01, 10.64, 30.73], [3.07, 9.64, 29.05], [3.06, 11.63, 28.2], [2.05, 10.66, 26.47], [0.01, 10.6, 25.75], [2.05, 14.63, 36.56], [0.01, 14.63, 35.82], [3.06, 13.63, 34.12], [3.06, 15.62, 33.25], [2.05, 14.63, 31.58], [0.01, 14.62, 30.73], [3.07, 13.62, 29.04], [3.07, 15.62, 28.21], [2.05, 14.63, 26.52], [0.01, 14.62, 25.87], [0.01, 12.63, 36.56], [2.04, 12.63, 35.82], [1.03, 11.64, 34.12], [1.02, 13.63, 33.25], [0.01, 12.63, 31.58], [2.05, 12.63, 30.73], [1.03, 11.63, 29.04], [1.03, 13.62, 28.21], [0.01, 12.63, 26.46], [2.05, 12.65, 25.79], [2.05, 2.66, 36.56], [0.01, 2.66, 35.82], [3.06, 1.67, 34.12], [3.06, 3.66, 33.25], [2.05, 2.66, 31.58], [0.01, 2.66, 30.73], [3.07, 1.67, 29.04], [3.07, 3.66, 28.19], [2.05, 2.63, 26.5], [0.02, 2.69, 25.75], [0.01, 0.67, 36.56], [2.04, 0.67, 35.82], [1.03, 15.62, 34.12], [1.02, 1.66, 33.25], [0.01, 0.67, 31.58], [2.05, 0.67, 30.73], [1.03, 15.62, 29.05], [1.03, 1.67, 28.2], [0.02, 0.68, 26.47], [2.05, 0.67, 25.83], [2.05, 6.65, 36.56], [0.01, 6.65, 35.82], [3.06, 5.65, 34.12], [3.06, 7.64, 33.25], [2.05, 6.65, 31.58], [0.01, 6.65, 30.73], [3.07, 5.65, 29.05], [3.06, 7.64, 28.23], [2.06, 6.67, 26.51], [0.01, 6.63, 25.8], [0.01, 4.66, 36.56], [2.04, 4.66, 35.82], [1.03, 3.66, 34.12], [1.02, 5.65, 33.25], [0.01, 4.66, 31.58], [2.05, 4.65, 30.73], [1.03, 3.66, 29.05], [1.03, 5.64, 28.2], [0.02, 4.65, 26.52], [2.05, 4.64, 25.63], [0.01, 8.65, 36.56], [2.04, 8.64, 35.82], [1.03, 7.65, 34.12], [1.02, 9.64, 33.25], [0.01, 8.64, 31.58], [2.05, 8.64, 30.73], [1.03, 7.64, 29.05], [1.03, 9.64, 28.22], [0.01, 8.65, 26.5], [2.05, 8.64, 25.94]], "relaxed_positions_A": [[4.07, 3.3, 6.64], [2.03, 2.24, 7.16], [2.03, 7.75, 7.12], [4.07, 5.4, 7.55], [2.04, 4.38, 8.32], [2.04, 1.72, 9.51], [4.07, 0.64, 10.26], [4.07, 6.25, 10.45], [2.04, 3.86, 10.62], [0.0, 2.79, 11.34], [4.07, 0.16, 12.67], [0.0, 7.05, 13.45], [2.04, 4.68, 13.59], [4.07, 2.31, 13.73], [2.04, 1.23, 14.51], [4.07, 6.58, 15.83], [2.04, 5.49, 16.61], [0.0, 3.12, 16.75], [2.04, 0.75, 16.9], [2.04, 7.64, 17.67], [2.04, 5.05, 19.02], [4.07, 3.91, 19.81], [2.04, 1.61, 19.96], [2.04, 7.19, 20.01], [0.0, 6.16, 20.88], [0.0, 3.51, 22.18], [2.03, 2.24, 23.05], [0.0, 0.08, 22.98], [4.07, 5.59, 23.2], [2.03, 4.52, 24.17], [2.03, 11.28, 6.64], [4.07, 10.21, 7.16], [4.07, 15.73, 7.12], [2.03, 13.38, 7.55], [4.07, 12.36, 8.32], [4.07, 9.69, 9.51], [2.03, 8.61, 10.26], [2.03, 14.23, 10.45], [4.07, 11.84, 10.62], [2.04, 10.76, 11.34], [2.04, 8.14, 12.67], [2.04, 15.03, 13.45], [0.0, 12.66, 13.59], [2.04, 10.29, 13.73], [0.0, 9.2, 14.51], [2.04, 14.55, 15.83], [0.0, 13.47, 16.61], [2.04, 11.1, 16.75], [4.07, 8.73, 16.9], [0.0, 15.62, 17.67], [0.0, 12.97, 18.96], [2.04, 11.91, 19.76], [-0.0, 9.47, 19.95], [0.0, 15.14, 20.05], [2.04, 14.09, 20.74], [2.04, 11.34, 22.03], [4.07, 10.51, 22.94], [2.03, 8.06, 23.6], [2.04, 13.64, 23.17], [-0.0, 12.67, 23.39], [2.03, 10.32, 36.44], [-0.01, 10.32, 35.7], [3.04, 9.32, 34.0], [3.04, 11.31, 33.13], [2.03, 10.32, 31.46], [-0.01, 10.31, 30.61], [3.05, 9.32, 28.92], [3.05, 11.31, 28.08], [2.03, 10.36, 26.37], [-0.02, 10.28, 25.68], [2.03, 14.31, 36.44], [-0.01, 14.3, 35.7], [3.04, 13.31, 34.0], [3.04, 15.3, 33.13], [2.03, 14.3, 31.46], [-0.01, 14.3, 30.61], [3.05, 13.3, 28.93], [3.05, 15.31, 28.09], [2.03, 14.32, 26.42], [-0.01, 14.31, 25.77], [-0.01, 12.31, 36.44], [2.02, 12.31, 35.7], [1.01, 11.31, 34.0], [1.0, 13.3, 33.13], [-0.01, 12.31, 31.46], [2.03, 12.31, 30.61], [1.01, 11.31, 28.92], [1.0, 13.3, 28.09], [-0.01, 12.32, 26.38], [2.02, 12.3, 25.71], [2.03, 2.34, 36.44], [-0.01, 2.34, 35.7], [3.04, 1.34, 34.0], [3.04, 3.34, 33.13], [2.03, 2.34, 31.46], [-0.01, 2.34, 30.61], [3.04, 1.34, 28.93], [3.04, 3.34, 28.1], [2.03, 2.31, 26.42], [0.01, 2.4, 25.66], [-0.01, 0.35, 36.44], [2.02, 0.35, 35.7], [1.01, 15.3, 34.0], [1.0, 1.34, 33.13], [-0.01, 0.35, 31.46], [2.03, 0.34, 30.61], [1.01, 15.3, 28.93], [1.0, 1.34, 28.09], [-0.01, 0.36, 26.36], [2.04, 0.38, 25.71], [2.03, 6.33, 36.44], [-0.01, 6.33, 35.7], [3.04, 5.33, 34.0], [3.04, 7.32, 33.13], [2.03, 6.33, 31.46], [-0.01, 6.33, 30.61], [3.04, 5.33, 28.94], [3.04, 7.33, 28.07], [2.03, 6.32, 26.42], [-0.01, 6.29, 25.72], [-0.01, 4.34, 36.44], [2.02, 4.33, 35.7], [1.01, 3.34, 34.0], [1.0, 5.33, 33.13], [-0.01, 4.34, 31.46], [2.03, 4.33, 30.61], [1.01, 3.34, 28.94], [1.02, 5.33, 28.1], [-0.01, 4.31, 26.44], [2.03, 4.34, 25.6], [-0.01, 8.32, 36.44], [2.02, 8.32, 35.7], [1.01, 7.33, 34.0], [1.0, 9.32, 33.13], [-0.01, 8.32, 31.46], [2.03, 8.32, 30.61], [1.01, 7.33, 28.93], [1.01, 9.31, 28.07], [-0.01, 8.33, 26.38], [2.02, 8.3, 25.61]], "largest_force_eV_per_A": 0.033}, "run_times": ["structure search with the learned potential PET-MAD and D3 (140 atoms): 173 s on 16 vCPUs (AMD EPYC).", "r²SCAN+rVV10 potentials and edges of a bulk crystal in our DFT code (5 atoms): 5 s on 16 vCPUs (AMD EPYC).", "HSE06 band edges of a bulk crystal in our DFT code (5 atoms): 7 s on 16 vCPUs (AMD EPYC).", "r²SCAN+rVV10 relaxation of a slab in our DFT code, 3 runs (60 to 140 atoms): 72 to 1,624 s each on 16 vCPUs (Intel Xeon).", "r²SCAN+rVV10 single point of a slab in our DFT code, 3 runs (60 to 140 atoms): 37 to 262 s each on 16 vCPUs (Intel Xeon)."]}